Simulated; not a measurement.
{"material": "I-42m Zr₃GeO₈(001) on P2/c InTaO₄(010)", "family": "junctions of semiconductors and insulators", "design": {"substrate": "InTaO4", "film": "Zr3GeO8", "fit": 1}, "method": "One abrupt interface between two stoichiometric slabs in vacuum, at 0 K, with the film strained to the substrate. Indices are on the axes of each space group's standard setting. Each crystal was relaxed beforehand in r²SCAN+rVV10 in VASP. The learned potential PET-MAD ranked its faces and endings, and with D3 chose the arrangement, and but for magnetic metals and some other magnets set the film's thinning and inner displacements and each slab's far face, which DFT holds as they are. r²SCAN+rVV10 in our DFT code (PAW, 480 eV, dipole correction) relaxed up to 6 Å on each side of the interface, and the same atoms of each slab alone, for up to three pairs of endings. The values are those of the pair with the highest work of separation less the cost of its two cuts, which is the potential's less what the bare slabs gain in DFT. Band edges are those of the unstrained bulk crystals in HSE06, plus any spin–orbit shift from r²SCAN in VASP, lined up by the atoms' potentials in each slab's middle, and followed to the interface along any field there.", "check_against_measurements": {"summary": "The valence offsets were compared with published measurements on 103 pairs, whatever face was measured, and the conduction offsets on 40, many of them derived from measured gaps. They were 0.91 and 0.93 eV off (root mean square). Half of the valence offsets were within 0.38 eV, but 19 missed by over 1 eV, and the worst by 3.9 eV. Sorted afterwards, those with a face that is said to be made neutral by a partly filled plane, or with a warning of a field, did no better than predicting no change, and those with a gap of over 6 eV were about 1.2 eV off. The work and the dipole are unchecked. About a fifth of the library was added after this comparison: most of its magnets, ordered alloys and semimetals, every crystal of over 24 atoms, and those with Pr, Nd or a noble gas.", "properties": {"valence offset": {"bar": "missed, with a mean error in a change of 0.92 eV, against a bar of 0.35 and 1.76 for predicting no change", "least_change_taken_as_resolved": "0.95 eV"}, "conduction offset": {"bar": "missed, with a mean error in a change of 0.70 eV, against a bar of 0.35 and 1.42 for predicting no change", "least_change_taken_as_resolved": "0.95 eV"}}}, "known_limit": "Our DFT code often warns that a k-mesh, which is shifted off Γ, lacks the crystal's symmetry. For 107 bulk crystals with that warning, the HSE06 gaps were within 0.1 eV of VASP's. Its effect on the slabs is untested.", "warnings": ["Nothing tests how far the two crystals would react in time, or whether this interface could be grown. Other faces, endings or oxygen contents can give very different values."], "caution": "Some of these results are doubtful; see the notes after them.", "substrate": {"formula": "InTaO4", "space_group": "P2/c", "lattice_lengths_A": [4.837, 5.782, 5.162], "face": "(010)", "cells_in_the_ending": 1, "outer_planes_before_relaxing": "O₂, In at 0.3 Å, Ta at 1.2 Å, O₂ at 1.6 Å", "on_the_relaxed_bare_face": "each element's outermost atom lies at a depth of 0.0 Å for O, 0.5 Å for In and 1.1 Å for Ta", "hse06_gap_eV": 5.36, "r2scan_rvv10_gap_without_spin_orbit_coupling_eV": 4.31, "spin_orbit_coupling_included": true, "bare_ionisation_energy_eV": 8.06, "bare_electron_affinity_eV": 2.7}, "film": {"formula": "Zr3GeO8", "space_group": "I-42m", "lattice_lengths_A": [5.009, 5.009, 10.454], "face": "(001)", "cells_in_the_ending": 1, "outer_planes_before_relaxing": "O₂, Zr₂ at 1.0 Å, O₂ at 1.9 Å, O₂ at 2.6 Å", "on_the_relaxed_bare_face": "each element's outermost atom lies at a depth of 0.0 Å for O, 0.9 Å for Zr and 3.6 Å for Ge", "note": "The lattice lengths are the unstrained crystal's, and the bare levels the strained film's.", "hse06_gap_eV": 5.72, "r2scan_rvv10_gap_without_spin_orbit_coupling_eV": 4.58, "spin_orbit_coupling_included": true, "bare_ionisation_energy_eV": 8.79, "bare_electron_affinity_eV": 3.08}, "fit": "1 cell of Zr₃GeO₈(001) on 1 of InTaO₄(010), with [100] along [100], in 25.0 Å² and 96 atoms; the film is strained by +3.2% and −3.6% in the plane and +0.7% along its normal", "values": {"valence_offset_eV": 0.15, "conduction_offset_eV": 0.5, "work_of_separation_J_per_m2": 2.34, "shortest_distance_across_A": 2.17, "interface_dipole_eV": 0.88, "alignment": "between types I and II, as the two valence edges are nearly level"}, "standard_errors": {}, "definitions": {"valence_offset_eV": "The film's valence edge less the substrate's.", "conduction_offset_eV": "The film's conduction edge less the substrate's.", "work_of_separation_J_per_m2": "The energy to part the interface into two relaxed slabs, with the film still strained.", "shortest_distance_across_A": "The shortest distance between an atom of the substrate and one of the film.", "interface_dipole_eV": "How far joining raises the film's levels against the substrate's, from where a common vacuum level puts them."}, "search": ["the learned potential PET-MAD, with D3's dispersion, relaxed 32 placings of 2 pairs of endings, and has a work of separation of 2.30 J/m² for this one", "InTaO₄ ends, before relaxing and in one cell of its face, in O₂, In at 0.3 Å, Ta at 1.2 Å, O₂ at 1.6 Å", "Zr₃GeO₈ ends, before relaxing and in one cell of its face, in O₂, Zr₂ at 1.0 Å, O₂ at 1.9 Å, O₂ at 2.6 Å"], "other_endings": ["in the same DFT with Zr₃GeO₈ ending in O₂, ZrGe at 0.9 Å, O₂ at 1.9 Å, O₂ at 2.6 Å, which ranks 0.86 J/m² behind: valence offset +0.45 eV, conduction offset +0.81 eV, dipole +0.94 eV and work of separation 1.69 J/m², with a bare ionisation energy of 8.54 eV for Zr₃GeO₈ and O–In nearest across (its joined cell's furthest atom, of O, moved 0.29 Å; less sure, for a field in a slab)"], "bonding": "shortest distance across 2.17 Å (O–In, the film's atom first); contacts within 1.17 times their covalent radii and 0.7 Å of both atoms' shortest: O–In 8.0 per nm² at 2.17 Å, Zr–O 8.0 per nm² at 2.33 Å", "structure": {"cell_A": [[4.837, 0.0, 0.0], [0.12, 5.161, 0.0], [0.0, 0.0, 57.6]], "symbols": "O O In Ta O O O O Ta In O O O O In Ta O O O O Ta In O O O O In Ta O O O O Ta In O O O O In Ta O O O O Ta In O O O O Zr Ge O O O O Zr Zr O O O O Zr Ge O O O O Zr Zr O O O O Zr Ge O O O O Zr Zr O O O O Zr Ge O O O O Zr Zr O O", "substrate_atoms": 48, "positions_from_the_learned_potential_A": [[1.3, 2.28, 7.2], [3.59, 0.31, 7.2], [4.92, 3.88, 7.74], [2.45, 1.29, 8.32], [1.47, 4.89, 8.84], [3.54, 2.85, 8.84], [3.47, 0.31, 9.99], [1.43, 2.28, 9.99], [2.51, 3.87, 10.43], [4.87, 1.29, 11.24], [3.74, 3.09, 11.61], [1.27, 4.65, 11.61], [1.21, 2.07, 12.97], [3.69, 0.51, 12.97], [0.09, 3.87, 13.31], [2.45, 1.29, 14.17], [1.49, 4.84, 14.58], [3.53, 2.91, 14.58], [3.47, 0.33, 15.76], [1.43, 2.25, 15.76], [2.51, 3.87, 16.17], [0.03, 1.29, 17.03], [3.75, 3.09, 17.37], [1.27, 4.65, 17.37], [1.21, 2.07, 18.75], [3.69, 0.51, 18.75], [0.09, 3.87, 19.09], [2.45, 1.29, 19.95], [1.49, 4.84, 20.36], [3.53, 2.91, 20.36], [3.47, 0.33, 21.54], [1.43, 2.25, 21.54], [2.51, 3.87, 21.96], [0.03, 1.29, 22.81], [3.75, 3.09, 23.16], [1.27, 4.65, 23.16], [1.21, 2.08, 24.51], [3.69, 0.51, 24.51], [0.09, 3.87, 24.88], [2.45, 1.29, 25.7], [1.48, 4.85, 26.14], [3.54, 2.89, 26.14], [3.47, 0.3, 27.27], [1.44, 2.28, 27.27], [2.52, 3.87, 27.76], [0.04, 1.29, 28.49], [3.72, 3.06, 28.97], [1.31, 4.67, 28.96], [3.59, 2.65, 50.4], [1.45, 5.12, 50.4], [0.04, 1.3, 49.44], [2.52, 3.88, 49.69], [1.37, 2.86, 48.75], [3.67, 4.91, 48.74], [1.0, 0.34, 47.76], [3.92, 2.26, 47.76], [2.47, 1.29, 46.74], [0.11, 3.88, 47.03], [1.52, 2.92, 45.94], [3.53, 4.83, 45.94], [1.11, 0.25, 45.15], [3.81, 2.32, 45.15], [2.52, 3.87, 44.22], [0.04, 1.29, 44.19], [3.8, 0.21, 43.28], [1.12, 2.38, 43.28], [3.47, 2.88, 42.54], [1.58, 4.87, 42.54], [0.1, 3.87, 41.52], [2.46, 1.29, 41.68], [3.88, 0.31, 40.63], [1.04, 2.27, 40.63], [3.59, 2.83, 39.88], [1.46, 4.9, 39.88], [0.04, 1.29, 38.96], [2.52, 3.87, 38.93], [1.45, 2.79, 38.02], [3.6, 4.96, 38.02], [0.99, 0.3, 37.27], [3.94, 2.29, 37.27], [2.46, 1.29, 36.26], [0.1, 3.87, 36.42], [1.53, 2.89, 35.38], [3.51, 4.86, 35.37], [1.09, 0.2, 34.61], [3.84, 2.38, 34.61], [2.52, 3.87, 33.68], [0.04, 1.29, 33.7], [3.72, 0.28, 32.83], [1.21, 2.3, 32.83], [3.53, 2.94, 31.93], [1.52, 4.81, 31.92], [0.1, 3.88, 30.78], [2.46, 1.3, 31.28], [3.79, 0.37, 30.12], [1.12, 2.21, 30.12]], "relaxed_positions_A": [[1.3, 2.28, 7.2], [3.59, 0.31, 7.2], [4.92, 3.88, 7.74], [2.45, 1.29, 8.32], [1.47, 4.89, 8.84], [3.54, 2.85, 8.84], [3.47, 0.31, 9.99], [1.43, 2.28, 9.99], [2.51, 3.87, 10.43], [4.87, 1.29, 11.24], [3.74, 3.09, 11.61], [1.27, 4.65, 11.61], [1.21, 2.07, 12.97], [3.69, 0.51, 12.97], [0.09, 3.87, 13.31], [2.45, 1.29, 14.17], [1.49, 4.84, 14.58], [3.53, 2.91, 14.58], [3.47, 0.33, 15.76], [1.43, 2.25, 15.76], [2.51, 3.87, 16.17], [0.03, 1.29, 17.03], [3.75, 3.09, 17.37], [1.27, 4.65, 17.37], [1.21, 2.07, 18.75], [3.69, 0.51, 18.75], [0.09, 3.87, 19.09], [2.45, 1.29, 19.95], [1.49, 4.84, 20.36], [3.53, 2.91, 20.36], [3.47, 0.33, 21.54], [1.43, 2.25, 21.54], [2.51, 3.87, 21.96], [0.03, 1.29, 22.81], [3.75, 3.09, 23.16], [1.27, 4.65, 23.16], [1.22, 2.08, 24.51], [3.68, 0.51, 24.51], [0.09, 3.87, 24.88], [2.45, 1.29, 25.71], [1.47, 4.86, 26.16], [3.55, 2.89, 26.16], [3.47, 0.29, 27.28], [1.43, 2.29, 27.28], [2.51, 3.87, 27.77], [0.03, 1.29, 28.49], [3.71, 3.06, 28.99], [1.32, 4.68, 28.99], [3.59, 2.64, 50.4], [1.44, 5.12, 50.4], [0.04, 1.3, 49.44], [2.52, 3.88, 49.69], [1.36, 2.86, 48.75], [3.67, 4.91, 48.75], [1.0, 0.34, 47.77], [3.92, 2.26, 47.77], [2.46, 1.29, 46.75], [0.1, 3.88, 47.03], [1.51, 2.92, 45.94], [3.52, 4.82, 45.94], [1.1, 0.25, 45.15], [3.81, 2.32, 45.15], [2.52, 3.87, 44.23], [0.04, 1.29, 44.19], [3.8, 0.21, 43.28], [1.11, 2.38, 43.28], [3.46, 2.88, 42.54], [1.57, 4.87, 42.54], [0.1, 3.87, 41.53], [2.46, 1.29, 41.68], [3.88, 0.31, 40.63], [1.03, 2.27, 40.63], [3.58, 2.83, 39.89], [1.45, 4.9, 39.89], [0.04, 1.29, 38.96], [2.52, 3.87, 38.93], [1.44, 2.79, 38.02], [3.59, 4.96, 38.02], [0.98, 0.3, 37.27], [3.93, 2.29, 37.27], [2.46, 1.29, 36.26], [0.1, 3.87, 36.42], [1.53, 2.89, 35.38], [3.51, 4.86, 35.38], [1.08, 0.21, 34.62], [3.83, 2.38, 34.62], [2.52, 3.87, 33.68], [0.04, 1.29, 33.7], [3.72, 0.28, 32.83], [1.19, 2.31, 32.83], [3.52, 2.93, 31.93], [1.51, 4.81, 31.93], [0.1, 3.87, 30.8], [2.45, 1.29, 31.28], [3.79, 0.36, 30.13], [1.11, 2.22, 30.13]], "largest_force_eV_per_A": 0.012}, "notes_on_the_results": {"warnings": ["The slab of Zr₃GeO₈ carries a field, by which its levels are put 0.28 eV higher at the interface than in its middle. The values are less sure for that."]}, "run_times": ["structure search with the learned potential PET-MAD and D3 (96 atoms): 288 s on 16 vCPUs (AMD EPYC).", "r²SCAN+rVV10 potentials and edges of a bulk crystal in our DFT code, 2 runs (12 atoms): 5 to 9 s each on 16 vCPUs (AMD EPYC, Intel Xeon).", "HSE06 band edges of a bulk crystal in our DFT code, 2 runs (12 atoms): 8 to 13 s each on 16 vCPUs (AMD EPYC).", "r²SCAN+rVV10 relaxation of a slab in our DFT code, 5 runs (48 to 96 atoms): 43 to 385 s each on 16 vCPUs (Intel Xeon).", "r²SCAN+rVV10 single point of a slab in our DFT code, 5 runs (48 to 96 atoms): 35 to 142 s each on 16 vCPUs (Intel Xeon)."]}